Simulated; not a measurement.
{"formula": "Y5Pd4Si6", "space_group": "Immm", "property": "Bader charges", "method": {"name": "r²SCAN, with Bader's analysis of the density", "program": "our DFT code", "known_error": "In our tests on over 100 crystals, our DFT code's and VASP's mean charges of an element differed by 0.01 e in the median, and by about 0.3 e at most, in perchlorates, where our DFT code's match a calculation with all the electrons."}, "notes": ["Sites are numbered by element in the order of the structure's list, and are given only where an element's atoms differ by 0.05 e or more.", "A Bader charge is not an oxidation state: in a salt it's usually smaller, and in an alloy it also counts how the atoms share the space.", "Our own script averages the atoms' charges, and gives any maximum of the density on a bond between two like atoms of a non-metal or metalloid to those atoms.", "Electrons between the atoms, as in an electride, count as an atom's unless the density has a maximum there."], "structure": {"cell": {"a": 4.176, "b": 9.643, "c": 14.01}, "sites": [["Y", "2a", 0, 0, 0], ["Y", "4h", 0, 0.1783, 0.5], ["Y", "4i", 0, 0, 0.276], ["Pd", "8l", 0, 0.2652, 0.1673], ["Si", "4j", 0.5, 0, 0.4143], ["Si", "8l", 0, 0.3747, 0.3463]], "relaxed_in": "r²SCAN", "starting_structure": "a guess, made by putting other elements into another crystal's structure, and relaxing or resizing it with learned potentials"}, "values": {"mean_charges_e": {"Y": 1.67, "Pd": -0.98, "Si": -0.73}, "charges_of_unlike_sites_e": {"Y1": 1.71, "Y2": 1.63, "Y3": 1.67, "Si1": -0.99, "Si2": -0.6}, "mean_basin_volumes_Å3": {"Y": 15.2, "Pd": 21.5, "Si": 20.0}}, "ground_state": {"method": "r²SCAN", "program": "our DFT code", "energy_above_hull_meV_per_atom": 0, "magnetic_order": "none"}, "run_times": {"this_property": ["Our DFT code, r²SCAN single point with Bader charges (15 atoms, 375 k-points): 15 s on 16 vCPUs (AMD EPYC)."]}}